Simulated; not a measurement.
{"property": "nucleation of a metal on a surface: a small cluster", "metal": "Rh", "atoms": 2, "substrate": "β-Si₃N₄(0001) with 6.0 Si–H and 6.0 NH per nm²", "series": ["Rh clusters on β-Si₃N₄(0001) with 6.0 Si–H and 6.0 NH per nm², by the number of atoms", "Clusters of 2 atoms on β-Si₃N₄(0001) with 6.0 Si–H and 6.0 NH per nm², by the metal", "Clusters of 2 Rh atoms, by the substrate"], "slab": "The slab was cut from the bulk crystal, with five atomic planes. Its lowest layers are held at the bulk's places, and their cut bonds are capped with H. Its top was annealed with the learned potential PET-MAD-S 1.6, and r²SCAN+rVV10 then chose among several forms. Its cell has 141 atoms. The crystal's own narrow channels run straight through the slab, to its held back.", "method": "Plane-wave PAW DFT, with a dipole correction, a 2×2 k-mesh and 0.03 eV of Gaussian smearing, from which the energies are extrapolated to none. r²SCAN+rVV10 (cutoff 510 eV) chose the structures. PBEsol (510 eV) and rev-vdW-DF2 (510 eV) relaxed those again wherever they give a value, with no wider search. All are on r²SCAN+rVV10's lattice. HSE06+D3(BJ) (510 eV) gives single points on r²SCAN+rVV10's structures. In the DFT code each final energy had a search for lower electronic states with collinear spins, which doesn't try every magnetic order. There is no spin–orbit, zero-point or thermal term, and no vibrations were calculated. The free atom is in each method's lowest state, which needn't be the real atom's.", "search": "The learned potentials PET-MAD-S v1.6.0 and PET-OMat-S v1.0.0 (with D3) and a third one relaxed 430 random, grown and altered starts, and any that split or came within 4.3 Å of its periodic image was dropped. r²SCAN+rVV10 at 450 eV on a 1×1 k-mesh shifted off Γ began to relax 8 of their low structures, and went on with 2, of which 1 had the full settings. A potential also chose some of the relaxations' steps, but every structure here ends on DFT's own forces (at most 0.06 eV/Å, or 0.08 in the other relaxed methods).", "definitions": "On the learned potentials most of this metal's clusters break bonds of this surface, so flat and heaped ones aren't compared. The energies are of the lowest structure that was met by relaxing clusters onto the surface, and include any reaction, so the binding against free atoms is only a lower bound. A positive binding is a gain.", "known_errors": "This method missed our own marks against measurements. In r²SCAN+rVV10, dimers' binding on metals had a median error of 47% (0.09 eV; always guessing the measured median gives 34%), too strong in 6 of 14, with the right sign in 10 of 11 changes over 0.1 eV. Lone atoms' binding, nearly all on metals, had a median error of 26% (0.53 eV; always guessing the measured median gives 15%), too strong in 21 of 26, with the right sign in 48 of 62 changes over 0.1 eV. Whether the flat cluster of six is the lower gave the observed wetting in 50 of 59 pairs, and wrongly said 'wets' in 9 and 'does not wet' in 0, while guessing that metals alone are wetted gets 50. No nitride, silica or passivated face was among these. A search of twice the effort from another seed, on 5 random pairs of this sort, ended over 0.1 eV lower for 3 of 10 structures and as much higher for 1 (by at most 0.6 eV, or 4% of that one's binding against free atoms).", "doubts": ["Some of these results are doubtful; see the notes after them."], "energies_eV": {"energy per atom over the bulk metal": {"r²SCAN+rVV10": 2.13, "PBEsol": 2.03, "rev-vdW-DF2": 2.08}, "binding per atom, against free atoms": {"r²SCAN+rVV10": 3.66, "PBEsol": 4.64, "rev-vdW-DF2": 4.03, "HSE06+D3(BJ)": 3.32}}, "structures_in_r²SCAN+rVV10": {"surface_cell_ang": [[13.16, 0.0], [-6.58, 11.4]], "lowest": {"shape": "a line", "distances_between_neighbours_ang": [2.54], "each_atom's_nearest_in_the_slab_ang": ["H 1.60, N 2.06, Si 2.25", "H 1.58, Si 2.17, N 2.25"], "heights_over_the_clean_slab's_highest_atom_but_H_ang": [1.24, 1.39], "slab_bonds_parted": {"H–Si": 2}, "largest_move_of_a_slab_atom_but_H_ang": 0.16, "bader_charge_e": -0.85, "atoms'_Hirshfeld_moments_muB": [0.0, 0.0], "moment_of_the_cell_muB": 0.0, "highest_filled_and_lowest_empty_level_on_the_mesh_from_the_vacuum_eV": [-4.65, -3.31], "binding_within_the_cluster_lifted_off_and_frozen_eV": 2.11, "binding_of_that_frozen_cluster_to_the_slab_eV": 5.2, "distance_to_its_periodic_image_ang": 10.7, "atoms_from_its_middle_ang": ["Rh 0.88 0.91 -0.07", "Rh -0.88 -0.91 0.08"], "nearest_slab_atoms_ang": ["H 0.24 -1.14 1.17", "H 2.18 1.79 0.24", "N 1.71 -0.34 -1.48", "Si 0.52 -1.71 -1.38", "Si 0.97 2.72 -1.41", "N -2.53 -0.72 -1.44", "H 2.57 -0.56 -0.96", "H -3.16 -1.36 -0.94", "N -0.71 3.13 -1.55", "N 1.42 2.03 -2.96", "N -0.32 -1.69 -2.93", "Si 2.16 0.50 -2.96", "H -2.73 1.68 -0.30", "Si -2.03 -1.57 -2.91", "H -1.12 -4.09 -0.71", "H -1.17 3.45 -0.70", "Si -3.22 0.90 -1.46"]}}, "states_in_HSE06+D3(BJ)": {"lowest": {"moment_of_the_cell_muB": 0.0, "highest_filled_and_lowest_empty_level_on_the_mesh_from_the_vacuum_eV": [-5.29, -2.83]}, "clean slab": {"band_edges_from_the_vacuum_on_a_3x3_mesh_through_Gamma_eV": [-5.73, -0.74]}}, "lone_adatom": {"in_r²SCAN+rVV10": {"each_atom's_nearest_in_the_slab_ang": ["H 1.57, Si 2.19, N 2.29"], "heights_over_the_clean_slab's_highest_atom_but_H_ang": [1.43], "slab_bonds_parted": {"H–Si": 1}, "largest_move_of_a_slab_atom_but_H_ang": 0.1, "bader_charge_e": -0.42, "atoms'_Hirshfeld_moments_muB": [0.9], "moment_of_the_cell_muB": 1.0, "highest_filled_and_lowest_empty_level_on_the_mesh_from_the_vacuum_eV": [-5.13, -3.55]}}, "free_atom's_unpaired_electrons": {"r²SCAN+rVV10": 3.0, "PBEsol": 3.0, "rev-vdW-DF2": 3.0, "HSE06+D3(BJ)": 3.0}, "bulk_metal_cohesive_energy_eV": {"r²SCAN+rVV10": 5.79, "PBEsol": 6.67, "rev-vdW-DF2": 6.11}, "clean_slab_in_r²SCAN+rVV10": {"band_edges_from_the_vacuum_on_a_3x3_mesh_through_Gamma_eV": [-5.17, -0.59]}, "notes_on_the_results": {"doubts": ["Where a surface reacts, a wider search often finds a lower lone adatom, and this one has had none. So no binding of a lone adatom, or against one, is given.", "On the learned potentials, bonds of the slab parted under 100% of the clusters of four that were let down on it. Such structures are many, so a lower one may well have been missed, for the lone adatom too."]}, "run_times": ["relaxations with a learned potential, and not DFT, 3 runs (142 to 143 atoms): 11 to 20 s each on one shared H100.", "search for a cluster's structures on the learned potential PET-MAD-S v1.6.0, 2 runs (142 to 143 atoms): 617 to 1,190 s each on 8 vCPUs (Intel Xeon).", "search for a cluster's structures on the learned potential PET-OMat-S v1.0.0, 2 runs (142 to 143 atoms): 419 to 1,089 s each on 8 vCPUs (AMD EPYC, Intel Xeon).", "r²SCAN+rVV10 points of a first look at a cluster, in the DFT code, 10 runs (142 to 143 atoms): 224 to 391 s each on 8 vCPUs (AMD EPYC 9755).", "r²SCAN+rVV10 points of a first look at a cluster (first steps chosen on PET-MAD-S v1.6.0, corrected to them), in the DFT code, 2 runs (142 to 143 atoms): 296 to 335 s each on 8 vCPUs (AMD EPYC 9755).", "r²SCAN+rVV10 points of a first look at a cluster (first steps chosen on PET-OMat-S v1.0.0, corrected to them), in the DFT code, 4 runs (142 to 143 atoms): 204 to 357 s each on 8 vCPUs (AMD EPYC 9755, Intel Xeon).", "r²SCAN+rVV10 points that relax a cluster (first steps chosen on PET-OMat-S v1.0.0, corrected to them), in the DFT code, 3 runs (142 to 143 atoms): 46 to 252 s each on 8 vCPUs (AMD EPYC 9755).", "r²SCAN+rVV10 points that relax a cluster, in the DFT code (143 atoms): 78 s on 8 vCPUs (AMD EPYC 9755).", "r²SCAN+rVV10 points that relax a cluster, with the search for lower states (first steps chosen on PET-OMat-S v1.0.0, corrected to them), in the DFT code, 2 runs (142 to 143 atoms): 338 to 344 s each on 16 vCPUs (AMD EPYC, Intel Xeon).", "PBEsol points that relax a cluster, with the search for lower states (first steps chosen on PET-OMat-S v1.0.0, corrected to them), in the DFT code, 2 runs (142 to 143 atoms): 191 to 255 s each on 16 vCPUs (Intel Xeon).", "rev-vdW-DF2 points that relax a cluster, with the search for lower states (first steps chosen on PET-OMat-S v1.0.0, corrected to them), in the DFT code, 2 runs (142 to 143 atoms): 162 to 262 s each on 16 vCPUs (AMD EPYC, Intel Xeon).", "HSE06+D3(BJ) single point of a cluster on its slab, with the search for lower states, in the DFT code, 2 runs (142 to 143 atoms): 948 to 1,317 s each on 32 vCPUs (Intel Xeon).", "r²SCAN+rVV10 single points of a cluster lifted off its slab, with the search for lower states, in the DFT code (2 atoms): 343 s on 8 vCPUs (AMD EPYC 9755).", "r²SCAN+rVV10 relaxation of a clean slab (141 atoms): 201 s on 16 vCPUs (Intel Xeon).", "test of whether clusters break a slab's bonds, on the learned potential PET-MAD-S v1.6.0 (145 atoms): 281 s on 4 vCPUs (Intel Xeon).", "test of whether clusters break a slab's bonds, on the learned potential PET-OMat-S v1.0.0 (145 atoms): 172 s on 4 vCPUs (Intel Xeon).", "drawing of a cluster's random starts, 5 runs (142 to 144 atoms): 2 to 4 s each on 4 vCPUs (AMD EPYC, Intel Xeon).", "r²SCAN+rVV10 points that relax a cluster (first steps chosen on PET-MAD-S v1.6.0, corrected to them), in the DFT code (142 atoms): 76 s on 8 vCPUs (AMD EPYC 9755).", "PBEsol relaxation of a clean slab, 2 runs (141 atoms): 36 to 165 s each on 16 vCPUs (Intel Xeon, Intel Xeon 6975P-C).", "rev-vdW-DF2 relaxation of a clean slab, 2 runs (141 atoms): 58 to 179 s each on 16 vCPUs (Intel Xeon, Intel Xeon 6975P-C).", "r²SCAN+rVV10 single point of a clean slab, with the search for lower states, in the DFT code (141 atoms): 161 s on 16 vCPUs (AMD EPYC).", "r²SCAN+rVV10 states of a free atom in the DFT code (1 atoms): 51 s on 8 vCPUs (AMD EPYC).", "r²SCAN+rVV10 relaxation of a bulk metal in the DFT code (1 atoms): 11 s on 8 vCPUs (AMD EPYC).", "r²SCAN+rVV10 single point of a clean slab, for its band edges, in the DFT code (141 atoms): 15 s on 32 vCPUs (AMD EPYC).", "PBEsol single point of a clean slab, with the search for lower states, in the DFT code (141 atoms): 140 s on 16 vCPUs (AMD EPYC 9755).", "PBEsol states of a free atom in the DFT code (1 atoms): 18 s on 8 vCPUs (AMD EPYC).", "PBEsol relaxation of a bulk metal in the DFT code (1 atoms): 8 s on 8 vCPUs (AMD EPYC).", "rev-vdW-DF2 single point of a clean slab, with the search for lower states, in the DFT code (141 atoms): 79 s on 16 vCPUs (AMD EPYC).", "rev-vdW-DF2 states of a free atom in the DFT code (1 atoms): 38 s on 8 vCPUs (AMD EPYC).", "rev-vdW-DF2 relaxation of a bulk metal in the DFT code (1 atoms): 8 s on 8 vCPUs (AMD EPYC).", "HSE06+D3(BJ) single point of a clean slab, with the search for lower states, in the DFT code (141 atoms): 1,801 s on 32 vCPUs (AMD EPYC 9755).", "HSE06+D3(BJ) states of a free atom in the DFT code (1 atoms): 57 s on 8 vCPUs (AMD EPYC).", "HSE06+D3(BJ) single point of a clean slab, for its band edges, in the DFT code (141 atoms): 171 s on 32 vCPUs (AMD EPYC 9755)."]}